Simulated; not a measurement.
{"property": "nucleation of a metal on a surface: a small cluster, flat against heaped", "metal": "Pd", "atoms": 2, "substrate": "Mo(110)", "series": ["Pd clusters on Mo(110), by the number of atoms", "Clusters of 2 atoms on Mo(110), by the metal", "Clusters of 2 Pd atoms, by the substrate"], "slab": "The slab was cut from the bulk crystal, and its lowest 48 atoms are held. Its cell has 96 atoms.", "method": "Plane-wave PAW DFT, with a dipole correction, a 3×3 k-mesh and 0.15 eV of Gaussian smearing, from which the energies are extrapolated to none. r²SCAN+rVV10 (cutoff 450 eV) chose the structures. RPBE (420 eV) and PBEsol (420 eV) relaxed those again wherever they give a value, with no wider search. Each of these has its own lattice constant. In the DFT code each final energy had a search for lower electronic states with collinear spins, which doesn't try every magnetic order. There is no spin–orbit, zero-point or thermal term, and no vibrations were calculated. The free atom is in each method's lowest state, which needn't be the real atom's.", "search": "The learned potentials PET-MAD-S v1.6.0 and PET-OMat-S v1.0.0 (with D3) relaxed 200 random, grown and altered starts, and any that split or came within 4.3 Å of its periodic image was dropped. r²SCAN+rVV10 at 450 eV on a 2×2 k-mesh shifted off Γ began to relax 5 of their low structures, and went on with 3, of which 1 had the full settings. A potential also chose some of the relaxations' steps, but every structure here ends on DFT's own forces (at most 0.06 eV/Å, or 0.08 in the other relaxed methods).", "definitions": "A cluster is heaped if an atom sits on top of others, or stands over 1.2 Å above one and clearly further from the slab, so an upright one counts. Any other is called flat, and can be tilted, puckered or even three-dimensional. Either may be a saddle. One under which a bond of the slab has parted counts apart, as reacted. Reactions, alloying and defects weren't searched for. But for their difference, the energies are of the lower of flat and heaped, and a positive binding is a gain.", "known_errors": "This method missed our own marks against measurements. In r²SCAN+rVV10, dimers' binding on metals had a median error of 47% (0.09 eV; always guessing the measured median gives 34%), too strong in 6 of 14, with the right sign in 10 of 11 changes over 0.1 eV. Lone atoms' binding, nearly all on metals, had a median error of 26% (0.53 eV; always guessing the measured median gives 15%), too strong in 21 of 26, with the right sign in 48 of 62 changes over 0.1 eV. Whether the flat cluster of six is the lower gave the observed wetting in 50 of 59 pairs, and wrongly said 'wets' in 9 and 'does not wet' in 0, while guessing that metals alone are wetted gets 50. No nitride, silica or passivated face was among these. A search of twice the effort from another seed, on 25 random pairs of this sort, ended over 0.1 eV lower for 8 of 129 structures and as much higher for 1 (by at most 1.2 eV, or 11% of that one's binding against free atoms). It found 6 forms that the first hadn't, and missed 3. With a denser mesh (and a metal one layer thicker) or a wider sheet, the binding per atom of 12 clusters of four against free atoms moved by at most 0.09 eV (2%). Heaped less flat moved by at most 0.11 eV (10% of its mean size), but for one case whose new search missed the lowest heap, by 2.0 eV.", "doubts": ["Bulk Pd is magnetic in r²SCAN+rVV10 and RPBE, which the real metal isn't."], "energies_eV": {"binding per atom, against lone adatoms": {"r²SCAN+rVV10": 0.06, "RPBE": 0.02, "PBEsol": 0.07}, "binding of the last atom, against a lone adatom": {"r²SCAN+rVV10": 0.12, "RPBE": 0.03, "PBEsol": 0.14}, "energy per atom over the bulk metal": {"r²SCAN+rVV10": -0.43, "RPBE": -0.69, "PBEsol": -0.44}, "binding per atom, against free atoms": {"r²SCAN+rVV10": 4.87, "RPBE": 3.78, "PBEsol": 4.89}}, "agreement_on_the_sign": {"binding per atom, against lone adatoms": "too close to tell, as a value is within 0.04 eV of zero"}, "forms_not_found": {"heaped": "The potentials' search gave no heaped structure, so DFT tried none."}, "structures_in_r²SCAN+rVV10": {"surface_cell_ang": [[10.89, -7.7], [7.26, 10.27]], "flat": {"shape": "a line", "raised_atoms": 0, "distances_between_neighbours_ang": [2.84], "each_atom's_nearest_in_the_slab_ang": ["Mo 2.54, Mo 2.58, Mo 2.88", "Mo 2.54, Mo 2.58, Mo 2.90"], "heights_over_the_clean_slab's_highest_atom_but_H_ang": [1.97, 1.97], "largest_move_of_a_slab_atom_but_H_ang": 0.11, "bader_charge_e": -1.06, "atoms'_Hirshfeld_moments_muB": [0.0, 0.0], "moment_of_the_cell_muB": 0.0, "work_function_eV": 4.56, "binding_within_the_cluster_lifted_off_and_frozen_eV": 1.14, "binding_of_that_frozen_cluster_to_the_slab_eV": 8.6, "distance_to_its_periodic_image_ang": 11.1, "atoms_from_its_middle_ang": ["Pd -0.44 1.35 0.00", "Pd 0.44 -1.35 0.00"], "nearest_slab_atoms_ang": ["Mo -0.49 -2.66 -1.96", "Mo 0.52 2.64 -1.96", "Mo 1.41 0.08 -1.91", "Mo -1.39 -0.10 -1.91", "Mo -2.23 2.53 -1.92", "Mo 2.26 -2.55 -1.92"]}}, "lone_adatom": {"binding_against_the_free_atom_eV": {"r²SCAN+rVV10": 4.81, "RPBE": 3.76, "PBEsol": 4.82}, "in_r²SCAN+rVV10": {"each_atom's_nearest_in_the_slab_ang": ["Mo 2.55, Mo 2.55, Mo 2.91, Mo 2.92"], "heights_over_the_clean_slab's_highest_atom_but_H_ang": [1.95], "largest_move_of_a_slab_atom_but_H_ang": 0.08, "bader_charge_e": -0.55, "atoms'_Hirshfeld_moments_muB": [0.0], "moment_of_the_cell_muB": 0.0, "work_function_eV": 4.62}}, "free_atom's_unpaired_electrons": {"r²SCAN+rVV10": 0.0, "RPBE": 0.0, "PBEsol": 0.0}, "bulk_metal_cohesive_energy_eV": {"r²SCAN+rVV10": 4.44, "RPBE": 3.09, "PBEsol": 4.44}, "clean_slab_in_r²SCAN+rVV10": {"work_function_eV": 4.75}, "run_times": ["search for a cluster's structures on the learned potential PET-MAD-S v1.6.0, 2 runs (97 to 98 atoms): 150 to 291 s each on 8 vCPUs (AMD EPYC).", "search for a cluster's structures on the learned potential PET-OMat-S v1.0.0, 2 runs (97 to 98 atoms): 130 to 282 s each on 8 vCPUs (AMD EPYC).", "r²SCAN+rVV10 points of a first look at a cluster (first steps chosen on PET-MAD-S v1.6.0, corrected to them), in the DFT code, 5 runs (97 to 98 atoms): 156 to 529 s each on 8 vCPUs (AMD EPYC, AMD EPYC 9755).", "r²SCAN+rVV10 points of a first look at a cluster (first steps chosen on PET-OMat-S v1.0.0, corrected to them), in the DFT code, 3 runs (97 to 98 atoms): 237 to 383 s each on 8 vCPUs (AMD EPYC 9755, Intel Xeon).", "r²SCAN+rVV10 points that relax a cluster (first steps chosen on PET-MAD-S v1.6.0, corrected to them), in the DFT code, 3 runs (97 to 98 atoms): 166 to 504 s each on 8 vCPUs (AMD EPYC 9755, Intel Xeon).", "r²SCAN+rVV10 points that relax a cluster, with the search for lower states (first steps chosen on PET-MAD-S v1.6.0, corrected to them), in the DFT code (98 atoms): 1,348 s on 32 vCPUs (AMD EPYC 9755).", "RPBE points that relax a cluster, with the search for lower states (first steps chosen on PET-MAD-S v1.6.0, corrected to them), in the DFT code (98 atoms): 262 s on 32 vCPUs (AMD EPYC).", "PBEsol points that relax a cluster, with the search for lower states (first steps chosen on PET-MAD-S v1.6.0, corrected to them), in the DFT code (98 atoms): 212 s on 32 vCPUs (AMD EPYC).", "r²SCAN+rVV10 single points of a cluster lifted off its slab, with the search for lower states, in the DFT code (2 atoms): 77 s on 8 vCPUs (AMD EPYC 9755).", "r²SCAN+rVV10 relaxation of a bulk metal in the DFT code, 2 runs (1 atoms): 9 s each on 8 vCPUs (AMD EPYC).", "r²SCAN+rVV10 relaxation of a clean slab (96 atoms): 973 s on 16 vCPUs (AMD EPYC).", "test of whether clusters break a slab's bonds, on the learned potential PET-MAD-S v1.6.0 (100 atoms): 73 s on 4 vCPUs (Intel Xeon).", "test of whether clusters break a slab's bonds, on the learned potential PET-OMat-S v1.0.0 (100 atoms): 45 s on 4 vCPUs (Intel Xeon).", "r²SCAN+rVV10 points that relax a cluster (first steps chosen on PET-OMat-S v1.0.0, corrected to them), in the DFT code (97 atoms): 419 s on 8 vCPUs (AMD EPYC 9755).", "r²SCAN+rVV10 points that relax a cluster, with the search for lower states (first steps chosen on PET-OMat-S v1.0.0, corrected to them), in the DFT code (97 atoms): 1,152 s on 32 vCPUs (Intel Xeon).", "RPBE relaxation of a bulk metal in the DFT code, 2 runs (1 atoms): 7 to 12 s each on 8 vCPUs (AMD EPYC).", "RPBE relaxation of a clean slab, 2 runs (96 atoms): 52 to 406 s each on 16 vCPUs (AMD EPYC).", "RPBE points that relax a cluster, with the search for lower states (first steps chosen on PET-OMat-S v1.0.0, corrected to them), in the DFT code (97 atoms): 665 s on 32 vCPUs (Intel Xeon).", "PBEsol relaxation of a bulk metal in the DFT code, 2 runs (1 atoms): 7 s each on 8 vCPUs (AMD EPYC).", "PBEsol relaxation of a clean slab, 2 runs (96 atoms): 48 to 577 s each on 16 vCPUs (AMD EPYC).", "PBEsol points that relax a cluster, with the search for lower states (first steps chosen on PET-OMat-S v1.0.0, corrected to them), in the DFT code (97 atoms): 436 s on 32 vCPUs (AMD EPYC 9755).", "r²SCAN+rVV10 single point of a clean slab, with the search for lower states, in the DFT code (96 atoms): 891 s on 16 vCPUs (AMD EPYC).", "r²SCAN+rVV10 states of a free atom in the DFT code (1 atoms): 108 s on 8 vCPUs (AMD EPYC).", "RPBE single point of a clean slab, with the search for lower states, in the DFT code (96 atoms): 519 s on 16 vCPUs (AMD EPYC).", "RPBE states of a free atom in the DFT code (1 atoms): 18 s on 8 vCPUs (AMD EPYC).", "PBEsol single point of a clean slab, with the search for lower states, in the DFT code (96 atoms): 446 s on 16 vCPUs (AMD EPYC).", "PBEsol states of a free atom in the DFT code (1 atoms): 14 s on 8 vCPUs (AMD EPYC)."]}